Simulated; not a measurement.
{"material": "P4₁2₁2 TeO₂(110) on P2₁/c LaVO₄(001)", "family": "junctions of semiconductors and insulators", "design": {"substrate": "LaVO4", "film": "TeO2", "fit": 1}, "method": "One abrupt interface between two stoichiometric slabs in vacuum, at 0 K, with the film strained to the substrate. Indices are on the axes of each space group's standard setting. Each crystal was relaxed beforehand in r²SCAN+rVV10 in VASP. The learned potential PET-MAD ranked its faces and endings, and with D3 chose the arrangement, and but for magnetic metals and some other magnets set the film's thinning and inner displacements and each slab's far face, which DFT holds as they are. r²SCAN+rVV10 in our DFT code (PAW, 480 eV, dipole correction) relaxed up to 6 Å on each side of the interface, and the same atoms of each slab alone, for up to three pairs of endings. The values are those of the pair with the highest work of separation less the cost of its two cuts, which is the potential's less what the bare slabs gain in DFT. Band edges are those of the unstrained bulk crystals in HSE06, plus any spin–orbit shift from r²SCAN in VASP, lined up by the atoms' potentials in each slab's middle, and followed to the interface along any field there.", "check_against_measurements": {"summary": "The valence offsets were compared with published measurements on 103 pairs, whatever face was measured, and the conduction offsets on 40, many of them derived from measured gaps. They were 0.91 and 0.93 eV off (root mean square). Half of the valence offsets were within 0.38 eV, but 19 missed by over 1 eV, and the worst by 3.9 eV. Sorted afterwards, those with a face that is said to be made neutral by a partly filled plane, or with a warning of a field, did no better than predicting no change, and those with a gap of over 6 eV were about 1.2 eV off. The work and the dipole are unchecked. About a fifth of the library was added after this comparison: most of its magnets, ordered alloys and semimetals, every crystal of over 24 atoms, and those with Pr, Nd or a noble gas.", "properties": {"valence offset": {"bar": "missed, with a mean error in a change of 0.92 eV, against a bar of 0.35 and 1.76 for predicting no change", "least_change_taken_as_resolved": "0.95 eV"}, "conduction offset": {"bar": "missed, with a mean error in a change of 0.70 eV, against a bar of 0.35 and 1.42 for predicting no change", "least_change_taken_as_resolved": "0.95 eV"}}}, "warnings": ["Nothing tests how far the two crystals would react in time, or whether this interface could be grown. Other faces, endings or oxygen contents can give very different values."], "caution": "Some of these results are doubtful; see the notes after them.", "substrate": {"formula": "LaVO4", "space_group": "P2_1/c", "lattice_lengths_A": [6.707, 7.258, 8.361], "face": "(001)", "cells_in_the_ending": 1, "outer_planes_before_relaxing": "O, O₂ at 0.7 Å, LaV at 1.3 Å, LaO₂ at 1.6 Å", "on_the_relaxed_bare_face": "each element's outermost atom lies at a depth of 0.0 Å for O, 1.0 Å for V and 1.4 Å for La", "hse06_gap_eV": 5.12, "r2scan_rvv10_gap_without_spin_orbit_coupling_eV": 3.9, "spin_orbit_coupling_included": true, "bare_ionisation_energy_eV": 8.5, "bare_electron_affinity_eV": 3.38}, "film": {"formula": "TeO2", "space_group": "P4_12_12", "lattice_lengths_A": [4.776, 4.776, 7.6], "face": "(110)", "cells_in_the_ending": 1, "outer_planes_before_relaxing": "Te₂, O₂ at 0.4 Å, O₂ at 1.3 Å, O₂ at 2.0 Å (the cut goes through a plane of Te₄, and leaves it partly filled, with Te₂)", "on_the_relaxed_bare_face": "each element's outermost atom lies at a depth of 0.0 Å for O and 0.5 Å for Te", "note": "The lattice lengths are the unstrained crystal's, and the bare levels the strained film's.", "hse06_gap_eV": 4.13, "r2scan_rvv10_gap_without_spin_orbit_coupling_eV": 3.46, "spin_orbit_coupling_included": true, "bare_ionisation_energy_eV": 6.07, "bare_electron_affinity_eV": 1.95}, "fit": "1 cell of TeO₂(110) on 1 of LaVO₄(001), with [1-10] along [100], in 48.7 Å² and 144 atoms; the film is strained by −0.7% and −4.5% in the plane and +1.5% along its normal", "values": {"valence_offset_eV": 1.55, "conduction_offset_eV": 0.56, "work_of_separation_J_per_m2": 0.67, "shortest_distance_across_A": 2.37, "interface_dipole_eV": -0.87, "alignment": "staggered (type II), with the lower conduction edge in LaVO₄ and the higher valence edge in TeO₂"}, "standard_errors": {"work_of_separation_J_per_m2": 0.04, "valence_offset_eV": 0.21, "conduction_offset_eV": 0.21, "interface_dipole_eV": 0.43, "shortest_distance_across_A": 0.02}, "definitions": {"valence_offset_eV": "The film's valence edge less the substrate's.", "conduction_offset_eV": "The film's conduction edge less the substrate's.", "work_of_separation_J_per_m2": "The energy to part the interface into two relaxed slabs, with the film still strained.", "shortest_distance_across_A": "The shortest distance between an atom of the substrate and one of the film.", "interface_dipole_eV": "How far joining raises the film's levels against the substrate's, from where a common vacuum level puts them.", "standard_errors": "Rough allowances for tied endings, a field in a slab, charge in r²SCAN's bands or a semimetal's gap on the k-mesh. They aren't statistical, and leave out the method's own error."}, "search": ["the learned potential PET-MAD, with D3's dispersion, relaxed 64 placings of 2 pairs of endings, and has a work of separation of 0.70 J/m² for this one", "LaVO₄ ends, before relaxing and in one cell of its face, in O, O₂ at 0.7 Å, LaV at 1.3 Å, LaO₂ at 1.6 Å", "TeO₂ ends, before relaxing and in one cell of its face, in Te₂, O₂ at 0.4 Å, O₂ at 1.3 Å, O₂ at 2.0 Å (the cut goes through a plane of Te₄, and leaves it partly filled, with Te₂)", "TeO₂ is chiral, and the search may have laid it in either hand"], "other_endings": ["in the same DFT with TeO₂ ending in O, Te₂ at 0.5 Å, O at 0.8 Å, O₂ at 1.7 Å (the cut goes through a plane of TeO₂, and leaves it partly filled, with O), which ranks 0.00 J/m² behind: valence offset +1.97 eV, conduction offset +0.98 eV, dipole +0.00 eV and work of separation 0.75 J/m², with a bare ionisation energy of 6.52 eV for TeO₂ and Te–O nearest across (its joined cell's furthest atom, of O, moved 1.33 Å; less sure, for a rearranged joined cell)", "another pair of endings ties with the first, in this ranking or in the potential's alone, so its values could have come first"], "bonding": "shortest distance across 2.37 Å (O–La, the film's atom first); contacts within 1.17 times their covalent radii and 0.7 Å of both atoms' shortest: O–La 2.1 per nm² at 2.37 Å", "structure": {"cell_A": [[6.707, 0.0, 0.0], [0.0, 7.258, 0.0], [0.0, 0.0, 56.0]], "symbols": "O O O V La O O La V O O O O O O V La O O La V O O O O O O V La O O La V O O O O O O V La O O La V O O O O O O V La O O La V O O O O O O V La O O La V O O O Te Te O O O O O O O O Te Te Te Te O O O O O O O O Te Te Te Te O O O O O O O O Te Te Te Te O O O O O O O O Te Te Te Te O O O O O O O O Te Te Te Te O O O O O O O O Te Te", "substrate_atoms": 72, "positions_from_the_learned_potential_A": [[3.8, 4.62, 6.73], [1.44, 6.18, 7.4], [3.35, 1.46, 7.32], [2.48, 4.87, 7.76], [5.76, 4.83, 8.14], [5.64, 7.22, 8.18], [1.3, 3.58, 7.95], [1.19, 1.17, 8.49], [4.46, 1.19, 8.52], [3.42, 5.19, 9.18], [5.48, 2.53, 8.92], [3.44, 0.88, 9.86], [1.07, 6.58, 10.14], [5.73, 4.8, 10.67], [0.88, 2.12, 10.72], [6.68, 6.09, 11.32], [3.28, 6.14, 11.41], [3.14, 3.65, 11.65], [5.53, 0.03, 11.73], [5.34, 2.5, 11.81], [1.96, 2.45, 12.0], [1.05, 5.65, 12.54], [2.9, 1.13, 12.56], [0.87, 2.86, 13.22], [5.29, 4.4, 13.44], [3.26, 6.13, 14.1], [5.11, 1.61, 14.13], [4.22, 4.83, 14.68], [0.83, 4.77, 14.85], [0.66, 7.24, 14.99], [3.06, 3.61, 15.07], [2.89, 1.14, 15.21], [6.21, 1.2, 15.37], [5.31, 5.23, 15.93], [0.45, 2.5, 15.95], [5.13, 0.77, 16.61], [2.85, 6.49, 16.83], [0.82, 4.76, 17.49], [2.66, 2.02, 17.52], [1.77, 6.06, 18.07], [5.09, 6.12, 18.23], [4.92, 3.65, 18.38], [0.61, 0.02, 18.46], [0.44, 2.49, 18.6], [3.76, 2.43, 18.76], [2.86, 5.65, 19.32], [4.71, 1.13, 19.34], [2.68, 2.86, 20.0], [0.4, 4.4, 20.22], [5.08, 6.13, 20.88], [0.22, 1.61, 20.91], [6.04, 4.83, 21.46], [2.66, 4.79, 21.61], [2.46, 0.01, 21.76], [4.88, 3.62, 21.84], [4.69, 1.12, 22.0], [1.29, 1.21, 22.15], [0.44, 5.22, 22.69], [2.18, 2.54, 22.76], [0.17, 0.71, 23.33], [4.51, 6.33, 23.59], [2.5, 4.76, 24.7], [4.4, 1.95, 24.26], [3.53, 6.1, 24.97], [0.12, 6.11, 24.94], [6.58, 3.66, 25.14], [2.34, 0.04, 25.3], [2.13, 2.44, 25.43], [5.47, 2.39, 25.52], [4.69, 5.92, 26.19], [6.53, 1.14, 26.03], [4.36, 2.83, 26.71], [0.79, 6.88, 48.75], [4.33, 1.15, 48.78], [6.46, 1.18, 48.51], [2.31, 0.57, 49.27], [4.39, 6.91, 47.65], [3.9, 2.53, 47.62], [0.51, 3.67, 46.78], [1.26, 6.54, 46.94], [5.59, 5.51, 45.73], [2.98, 4.68, 46.06], [0.93, 5.02, 45.61], [4.32, 6.89, 45.51], [4.21, 3.31, 45.6], [0.92, 1.61, 45.44], [2.92, 2.01, 45.05], [5.52, 1.1, 45.37], [1.2, 0.23, 44.13], [0.46, 3.0, 44.19], [3.94, 3.87, 43.54], [4.63, 6.68, 43.42], [2.22, 5.61, 42.45], [6.33, 4.83, 42.47], [4.28, 5.22, 42.25], [1.01, 7.04, 42.1], [0.83, 3.41, 42.11], [4.27, 1.59, 41.96], [6.33, 1.99, 41.75], [2.22, 1.2, 41.73], [4.63, 0.17, 40.74], [3.93, 3.02, 40.75], [0.57, 3.8, 40.04], [1.26, 6.65, 40.02], [5.57, 5.61, 39.03], [2.98, 4.83, 39.04], [0.92, 5.22, 38.82], [4.36, 7.04, 38.67], [4.18, 3.41, 38.68], [0.92, 1.59, 38.53], [2.98, 1.99, 38.32], [5.57, 1.2, 38.3], [1.28, 0.17, 37.31], [0.58, 3.02, 37.33], [3.92, 3.8, 36.61], [4.62, 6.65, 36.59], [2.22, 5.61, 35.6], [6.33, 4.83, 35.62], [4.28, 5.22, 35.39], [1.01, 7.04, 35.24], [0.83, 3.41, 35.25], [4.27, 1.59, 35.1], [6.33, 1.99, 34.9], [2.22, 1.2, 34.87], [4.63, 0.29, 33.78], [3.88, 3.09, 34.0], [0.62, 3.86, 33.2], [1.36, 6.62, 33.17], [5.64, 5.66, 32.21], [3.04, 4.77, 32.03], [0.93, 5.24, 31.9], [4.36, 6.98, 31.67], [4.23, 3.3, 31.9], [0.95, 1.42, 31.76], [2.96, 1.91, 31.69], [5.59, 1.1, 31.23], [1.34, 0.05, 30.58], [0.72, 2.88, 30.38], [4.18, 3.4, 29.83], [4.61, 6.29, 29.66], [1.61, 2.84, 27.72], [6.17, 4.39, 28.31], [4.27, 4.8, 28.56], [0.03, 2.51, 28.62]], "relaxed_positions_A": [[3.8, 4.62, 6.73], [1.44, 6.18, 7.4], [3.35, 1.46, 7.32], [2.48, 4.87, 7.76], [5.76, 4.83, 8.14], [5.64, 7.22, 8.18], [1.3, 3.58, 7.95], [1.19, 1.17, 8.49], [4.46, 1.19, 8.52], [3.42, 5.19, 9.18], [5.48, 2.53, 8.92], [3.44, 0.88, 9.86], [1.07, 6.58, 10.14], [5.73, 4.8, 10.67], [0.88, 2.12, 10.72], [6.68, 6.09, 11.32], [3.28, 6.14, 11.41], [3.14, 3.65, 11.65], [5.53, 0.03, 11.73], [5.34, 2.5, 11.81], [1.96, 2.45, 12.0], [1.05, 5.65, 12.54], [2.9, 1.13, 12.56], [0.87, 2.86, 13.22], [5.29, 4.4, 13.44], [3.26, 6.13, 14.1], [5.11, 1.61, 14.13], [4.22, 4.83, 14.68], [0.83, 4.77, 14.85], [0.66, 7.24, 14.99], [3.06, 3.61, 15.07], [2.89, 1.14, 15.21], [6.21, 1.2, 15.37], [5.31, 5.23, 15.93], [0.45, 2.5, 15.95], [5.13, 0.77, 16.61], [2.85, 6.49, 16.83], [0.82, 4.76, 17.49], [2.66, 2.02, 17.52], [1.77, 6.06, 18.07], [5.09, 6.12, 18.23], [4.92, 3.65, 18.38], [0.61, 0.02, 18.46], [0.44, 2.49, 18.6], [3.76, 2.43, 18.76], [2.86, 5.65, 19.32], [4.71, 1.13, 19.34], [2.68, 2.86, 20.0], [0.4, 4.4, 20.22], [5.08, 6.13, 20.88], [0.22, 1.61, 20.91], [6.04, 4.83, 21.46], [2.67, 4.79, 21.63], [2.46, 0.01, 21.76], [4.88, 3.62, 21.84], [4.69, 1.11, 22.0], [1.29, 1.22, 22.16], [0.45, 5.24, 22.7], [2.17, 2.55, 22.75], [0.17, 0.71, 23.33], [4.5, 6.3, 23.57], [2.51, 4.73, 24.7], [4.39, 1.91, 24.26], [3.53, 6.08, 24.96], [0.12, 6.09, 24.96], [6.58, 3.64, 25.13], [2.34, 0.03, 25.28], [2.13, 2.43, 25.46], [5.47, 2.37, 25.51], [4.69, 5.91, 26.18], [6.52, 1.12, 26.03], [4.36, 2.82, 26.7], [0.81, 6.9, 48.76], [4.34, 1.16, 48.79], [6.47, 1.19, 48.51], [2.32, 0.59, 49.28], [4.41, 6.93, 47.66], [3.92, 2.55, 47.63], [0.52, 3.69, 46.79], [1.28, 6.55, 46.94], [5.61, 5.53, 45.74], [3.0, 4.7, 46.07], [0.94, 5.04, 45.62], [4.33, 6.91, 45.52], [4.23, 3.32, 45.61], [0.93, 1.63, 45.44], [2.93, 2.02, 45.06], [5.53, 1.12, 45.38], [1.21, 0.25, 44.14], [0.47, 3.02, 44.19], [3.95, 3.89, 43.54], [4.65, 6.7, 43.42], [2.23, 5.63, 42.46], [6.34, 4.85, 42.48], [4.29, 5.24, 42.25], [1.03, 7.05, 42.11], [0.85, 3.43, 42.11], [4.29, 1.61, 41.96], [6.34, 2.0, 41.76], [2.23, 1.22, 41.74], [4.65, 0.19, 40.75], [3.95, 3.04, 40.76], [0.59, 3.82, 40.04], [1.28, 6.67, 40.03], [5.59, 5.63, 39.03], [2.99, 4.85, 39.05], [0.94, 5.24, 38.83], [4.38, 7.05, 38.68], [4.2, 3.43, 38.69], [0.93, 1.61, 38.54], [2.99, 2.0, 38.33], [5.59, 1.22, 38.31], [1.29, 0.19, 37.32], [0.59, 3.04, 37.33], [3.94, 3.82, 36.62], [4.63, 6.67, 36.6], [2.23, 5.63, 35.61], [6.34, 4.85, 35.62], [4.29, 5.24, 35.4], [1.03, 7.05, 35.25], [0.85, 3.43, 35.26], [4.29, 1.61, 35.11], [6.34, 2.0, 34.9], [2.23, 1.22, 34.88], [4.63, 0.31, 33.78], [3.9, 3.1, 34.0], [0.65, 3.88, 33.2], [1.39, 6.63, 33.16], [5.66, 5.68, 32.23], [3.05, 4.77, 32.03], [0.95, 5.26, 31.91], [4.39, 6.99, 31.71], [4.24, 3.31, 31.93], [0.98, 1.42, 31.75], [2.98, 1.92, 31.7], [5.6, 1.11, 31.25], [1.35, 0.1, 30.53], [0.74, 2.9, 30.4], [4.2, 3.39, 29.84], [4.66, 6.27, 29.68], [1.59, 2.82, 27.74], [6.19, 4.37, 28.33], [4.3, 4.8, 28.61], [0.04, 2.51, 28.66]], "largest_force_eV_per_A": 0.119}, "notes_on_the_results": {"warnings": ["TeO₂'s bare levels, and so the dipole, are those of its partly filled plane, and may be far from a real surface's. So may the line-up, where the crystals hardly bond.", "The joined cell has rearranged, moving an atom of O in TeO₂ by 3.1 Å, and another search could end elsewhere."]}, "run_times": ["structure search with the learned potential PET-MAD and D3 (144 atoms): 552 s on 16 vCPUs (AMD EPYC).", "r²SCAN+rVV10 potentials and edges of a bulk crystal in our DFT code, 2 runs (12 to 24 atoms): 5 to 20 s each on 16 vCPUs (AMD EPYC).", "HSE06 band edges of a bulk crystal in our DFT code (24 atoms): 9 s on 60 vCPUs (AMD EPYC).", "HSE06 band edges of a bulk crystal in our DFT code (12 atoms): 10 s on 16 vCPUs (AMD EPYC).", "r²SCAN+rVV10 relaxation of a slab in our DFT code, 5 runs (72 to 144 atoms): 108 to 1,319 s each on 16 vCPUs (Intel Xeon).", "r²SCAN+rVV10 single point of a slab in our DFT code, 5 runs (72 to 144 atoms): 39 to 213 s each on 16 vCPUs (AMD EPYC, Intel Xeon)."]}